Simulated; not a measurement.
{"formula": "Cd2SnAs4", "space_group": "Pnma", "property": "phonon spectrum", "method": {"name": "harmonic phonons by finite displacements in r²SCAN+rVV10", "program": "The DFT code for the forces and phonopy 4.13 for the interpolation, with our own scripts for the force constants and sums", "known_error": "In our tests of r²SCAN on insulators without moments, the highest optical frequency at Γ, without any longitudinal shift, was typically 1.3% from the measured one (91 crystals) and the entropy at 298 K 1.2% (62), with nine in ten within about 6 and 4%, but one soft polar mode was 30% too low."}, "notes": ["The force constants are from frozen waves at 8 distinct wavevectors, on a superlattice that is at least 14 Å across.", "The LO–TO splitting is from Born charges and ε∞ found by perturbation theory with r²SCAN.", "The sums over the modes are given whether or not the crystal survives to each temperature, and leave out anharmonicity and thermal expansion.", "An instability between the calculated wavevectors could be missed, as could a weak one to a uniform strain.", "The Debye temperature is that of a Debye spectrum with the same mean frequency, and can lie far from the usual one, which rests on the sound waves.", "The dispersion's lines are in the reciprocal axes of the conventional cell, and run from Γ up to the wave that doubles the primitive cell. A point with * is interpolated, which is least sure for the lowest branches, and can make a real mode imaginary. At ζ = 0 the longitudinal modes have their shift for that direction.", "Wavevectors q are in the reciprocal axes of the conventional cell.", "The values leave out spin–orbit coupling."], "caution": "The crystal's structure or ground state is in some doubt; see the notes after the results.", "structure": {"cell": {"a": 7.297, "b": 7.704, "c": 12.842}, "sites": [["Cd", "8d", 0.086, 0.0305, 0.1279], ["Sn", "4c", 0.4211, 0.25, 0.9152], ["As", "4c", 0.0731, 0.25, 0.961], ["As", "4c", 0.1136, 0.25, 0.4092], ["As", "8d", 0.0575, 0.523, 0.681]], "relaxed_in": "r²SCAN+rVV10", "starting_structure": "a guess, made by putting other elements into another crystal's structure, and relaxing or resizing it with learned potentials"}, "values": {"has_imaginary_modes": false, "highest_frequency_cm-1": 262, "optical_frequencies_at_gamma_cm-1": [31, 37, 40, 41, 41, 41, 42, 43, 47, 48, 56, 56, 58, 60, 60, 61, 63, 64, 67, 70, 74, 76, 79, 82, 83, 84, 84, 90, 90, 91, 101, 104, 108, 113, 115, 125, 128, 130, 130, 134, 142, 160, 161, 166, 171, 172, 177, 181, 181, 182, 185, 185, 191, 196, 197, 198, 199, 199, 201, 205, 205, 210, 210, 211, 214, 214, 215, 222, 223, 229, 231, 233, 234, 243, 244, 245, 246, 261, 261, 262, 262], "frequencies_at_zone_boundary_cm-1": {"q = (0, 0, 1/2)": [22, 22, 25, 25, 38, 38, 42, 42, 47, 47, 48, 48, 54, 54, 57, 57, 60, 60, 61, 61, 64, 64, 64, 64, 73, 73, 74, 74, 87, 87, 89, 89, 99, 99, 109, 109, 122, 122, 127, 127, 129, 129, 132, 132, 167, 167, 168, 168, 170, 170, 181, 181, 186, 186, 188, 188, 194, 194, 198, 198, 205, 205, 207, 207, 210, 210, 212, 212, 215, 215, 223, 223, 231, 231, 232, 232, 243, 243, 245, 245, 261, 261, 262, 262], "q = (1/2, 0, 0)": [29, 29, 32, 32, 40, 40, 42, 42, 45, 45, 45, 45, 50, 50, 54, 54, 58, 58, 59, 59, 62, 62, 68, 68, 77, 77, 80, 80, 87, 87, 94, 94, 99, 99, 118, 118, 118, 118, 126, 126, 131, 131, 135, 135, 163, 163, 167, 167, 170, 170, 185, 185, 187, 187, 187, 187, 196, 196, 199, 199, 201, 201, 202, 202, 210, 210, 212, 212, 215, 215, 222, 222, 229, 229, 233, 233, 244, 244, 244, 244, 262, 262, 262, 262], "q = (0, 1/2, 0)": [30, 30, 40, 40, 42, 42, 47, 47, 51, 51, 54, 54, 54, 54, 56, 56, 58, 58, 66, 66, 69, 69, 74, 74, 83, 83, 87, 87, 87, 87, 97, 97, 100, 100, 101, 101, 118, 118, 121, 121, 127, 127, 130, 130, 166, 166, 166, 166, 176, 176, 177, 177, 183, 183, 187, 187, 193, 193, 196, 196, 198, 198, 203, 203, 215, 215, 215, 215, 219, 219, 221, 221, 228, 228, 228, 228, 245, 245, 247, 247, 253, 253, 253, 253], "q = (0, 1/2, 1/2)": [32, 32, 35, 35, 38, 38, 41, 41, 46, 46, 50, 50, 56, 56, 57, 57, 65, 65, 67, 67, 75, 75, 76, 76, 82, 82, 84, 84, 95, 95, 97, 97, 98, 98, 99, 99, 113, 113, 119, 119, 131, 131, 132, 132, 163, 163, 166, 166, 174, 174, 178, 178, 184, 184, 189, 189, 191, 191, 197, 197, 198, 198, 204, 204, 215, 215, 215, 215, 219, 219, 220, 220, 228, 228, 228, 228, 245, 245, 247, 247, 253, 253, 253, 253], "q = (1/2, 0, 1/2)": [36, 36, 36, 36, 37, 37, 43, 43, 44, 44, 50, 50, 50, 50, 51, 51, 56, 56, 61, 61, 61, 61, 71, 71, 74, 74, 80, 80, 83, 83, 89, 89, 99, 99, 111, 111, 128, 128, 128, 128, 130, 130, 134, 134, 165, 165, 167, 167, 168, 168, 184, 184, 186, 186, 189, 189, 193, 193, 195, 195, 202, 202, 204, 204, 211, 211, 212, 212, 215, 215, 223, 223, 231, 231, 231, 231, 244, 244, 244, 244, 262, 262, 262, 262], "q = (1/2, 1/2, 0)": [38, 38, 38, 38, 44, 44, 44, 44, 52, 52, 52, 52, 54, 54, 54, 54, 64, 64, 64, 64, 70, 70, 70, 70, 85, 85, 85, 85, 95, 95, 95, 95, 104, 104, 104, 104, 121, 121, 121, 121, 128, 128, 128, 128, 164, 164, 164, 164, 179, 179, 179, 179, 183, 183, 183, 183, 195, 195, 195, 195, 200, 200, 200, 200, 215, 215, 215, 215, 219, 219, 219, 219, 227, 227, 227, 227, 246, 246, 246, 246, 253, 253, 253, 253], "q = (1/2, 1/2, 1/2)": [39, 39, 39, 39, 41, 41, 41, 41, 48, 48, 48, 48, 53, 53, 53, 53, 62, 62, 62, 62, 77, 77, 77, 77, 84, 84, 84, 84, 96, 96, 96, 96, 105, 105, 105, 105, 120, 120, 120, 120, 128, 128, 128, 128, 164, 164, 164, 164, 179, 179, 179, 179, 183, 183, 183, 183, 194, 194, 194, 194, 201, 201, 201, 201, 214, 214, 214, 214, 219, 219, 219, 219, 227, 227, 227, 227, 246, 246, 246, 246, 253, 253, 253, 253]}, "dispersion_cm-1": {"(ζ, 0, 0)": {"ζ = 0": [0, 0, 0, 31, 37, 40, 41, 41, 41, 42, 43, 47, 48, 56, 57, 58, 60, 60, 62, 63, 64, 67, 70, 74, 76, 79, 82, 83, 84, 85, 90, 90, 91, 101, 108, 108, 113, 118, 125, 128, 130, 130, 134, 142, 160, 161, 166, 171, 172, 177, 181, 181, 182, 185, 185, 191, 196, 197, 198, 199, 201, 205, 205, 208, 210, 210, 211, 213, 214, 215, 222, 223, 229, 231, 234, 235, 243, 244, 245, 246, 261, 262, 262, 262], "ζ = 1/4*": [17, 20, 32, 34, 35, 40, 40, 42, 42, 43, 43, 46, 50, 52, 53, 55, 57, 59, 60, 60, 62, 64, 67, 75, 76, 79, 81, 82, 85, 86, 89, 95, 97, 102, 110, 111, 118, 119, 122, 128, 132, 132, 133, 137, 161, 162, 165, 169, 170, 174, 183, 184, 184, 186, 187, 191, 196, 196, 199, 200, 200, 203, 203, 205, 211, 211, 211, 213, 214, 215, 222, 223, 229, 230, 233, 234, 243, 244, 244, 245, 261, 262, 262, 262], "ζ = 1/2": [29, 29, 32, 32, 40, 40, 42, 42, 45, 45, 45, 45, 50, 50, 54, 54, 58, 58, 59, 59, 62, 62, 68, 68, 77, 77, 80, 80, 87, 87, 94, 94, 99, 99, 118, 118, 118, 118, 126, 126, 131, 131, 135, 135, 163, 163, 167, 167, 170, 170, 185, 185, 187, 187, 187, 187, 196, 196, 199, 199, 201, 201, 202, 202, 210, 210, 212, 212, 215, 215, 222, 222, 229, 229, 233, 233, 244, 244, 244, 244, 262, 262, 262, 262]}, "(0, ζ, 0)": {"ζ = 0": [0, 0, 0, 31, 37, 40, 41, 41, 42, 42, 43, 47, 48, 56, 58, 58, 60, 60, 61, 63, 64, 67, 70, 74, 76, 79, 82, 83, 84, 85, 90, 90, 91, 101, 104, 108, 113, 115, 125, 128, 130, 131, 134, 142, 160, 161, 171, 172, 176, 177, 181, 181, 182, 185, 185, 191, 196, 197, 198, 199, 199, 201, 205, 205, 210, 210, 213, 214, 215, 215, 222, 223, 229, 231, 233, 234, 243, 245, 245, 246, 261, 261, 262, 262], "ζ = 1/4*": [16, 21, 38, 39, 40, 41, 42, 43, 44, 48, 49, 50, 52, 55, 57, 58, 60, 62, 62, 66, 68, 68, 71, 74, 74, 78, 80, 84, 85, 88, 92, 95, 96, 101, 102, 107, 108, 123, 123, 125, 128, 130, 131, 138, 162, 162, 170, 173, 175, 179, 180, 180, 180, 181, 183, 191, 194, 195, 196, 197, 199, 201, 203, 204, 212, 213, 214, 216, 216, 216, 221, 223, 228, 229, 232, 232, 244, 245, 245, 246, 257, 257, 258, 258], "ζ = 1/2": [30, 30, 40, 40, 42, 42, 47, 47, 51, 51, 54, 54, 54, 54, 56, 56, 58, 58, 66, 66, 69, 69, 74, 74, 83, 83, 87, 87, 87, 87, 97, 97, 100, 100, 101, 101, 118, 118, 121, 121, 127, 127, 130, 130, 166, 166, 166, 166, 176, 176, 177, 177, 183, 183, 187, 187, 193, 193, 196, 196, 198, 198, 203, 203, 215, 215, 215, 215, 219, 219, 221, 221, 228, 228, 228, 228, 245, 245, 247, 247, 253, 253, 253, 253]}, "(0, 0, ζ)": {"ζ = 0": [0, 0, 0, 31, 37, 40, 41, 41, 41, 42, 43, 47, 48, 56, 57, 58, 60, 60, 61, 63, 64, 67, 70, 74, 76, 79, 82, 83, 84, 85, 90, 90, 92, 101, 104, 109, 113, 115, 125, 128, 130, 130, 135, 142, 161, 162, 166, 171, 172, 177, 181, 181, 182, 185, 185, 191, 196, 197, 199, 199, 201, 205, 205, 208, 210, 210, 211, 213, 214, 216, 222, 223, 230, 231, 233, 234, 243, 244, 245, 246, 261, 261, 262, 262], "ζ = 1/4*": [12, 13, 23, 28, 36, 37, 40, 42, 43, 43, 46, 49, 53, 53, 56, 59, 60, 61, 61, 62, 63, 66, 70, 70, 75, 75, 76, 79, 87, 87, 87, 88, 95, 100, 109, 110, 116, 118, 127, 127, 130, 130, 133, 138, 163, 165, 166, 170, 171, 175, 181, 181, 183, 185, 185, 191, 195, 196, 196, 202, 202, 205, 207, 207, 210, 210, 212, 213, 214, 215, 222, 224, 230, 231, 232, 233, 243, 244, 245, 246, 261, 261, 262, 262], "ζ = 1/2": [22, 22, 25, 25, 38, 38, 42, 42, 47, 47, 48, 48, 54, 54, 57, 57, 60, 60, 61, 61, 64, 64, 64, 64, 73, 73, 74, 74, 87, 87, 89, 89, 99, 99, 109, 109, 122, 122, 127, 127, 129, 129, 132, 132, 167, 167, 168, 168, 170, 170, 181, 181, 186, 186, 188, 188, 194, 194, 198, 198, 205, 205, 207, 207, 210, 210, 212, 212, 215, 215, 223, 223, 231, 231, 232, 232, 243, 243, 245, 245, 261, 261, 262, 262]}}, "density_of_states": {"bin_width_cm-1": 20, "percent_of_modes": [0, 5, 15, 11, 8, 5, 8, 0, 8, 12, 11, 7, 8, 1]}, "mean_frequency_cm-1": 139, "mean_frequency_by_element_cm-1": {"Cd": 92, "Sn": 134, "As": 164}, "debye_temperature_of_the_mean_frequency_K": 267, "widest_gap_cm-1": 18, "branch_groups": [{"branches": 44, "range_cm-1": [0, 142], "kinetic_energy_percent": {"Cd": 46, "As": 37, "Sn": 16}}, {"branches": 32, "range_cm-1": [160, 235], "kinetic_energy_percent": {"As": 74, "Sn": 15, "Cd": 11}}, {"branches": 8, "range_cm-1": [243, 262], "kinetic_energy_percent": {"As": 98}}], "zero_point_energy_meV_per_atom": 25.9, "vibrational_free_energy_meV_per_atom": {"50 K": 25, "100 K": 19, "200 K": -6, "298 K": -43, "600 K": -197, "1000 K": -461}, "vibrational_entropy_J_per_K_mol_atoms": {"50 K": 6.9, "100 K": 16.5, "200 K": 30.6, "298 K": 39.9, "600 K": 56.9, "1000 K": 69.5}, "isochoric_heat_capacity_J_per_K_mol_atoms": {"50 K": 10.1, "100 K": 17.6, "200 K": 22.6, "298 K": 23.8, "600 K": 24.7, "1000 K": 24.8}, "isochoric_specific_heat_at_298_K_J_per_g_K": 0.259, "mean_on_site_force_constant_N_per_m": {"Cd": 74, "Sn": 164, "As": 140}, "rms_displacement_along_one_axis_at_298_K_Å": {"Cd": 0.135, "Sn": 0.108, "As": 0.111}, "rms_displacement_along_one_axis_at_0_K_Å": {"Cd": 0.047, "Sn": 0.04, "As": 0.044}, "rms_displacement_by_axis_at_298_K_Å": {"Cd": {"a": 0.141, "b": 0.145, "c": 0.118}, "Sn": {"a": 0.119, "b": 0.1, "c": 0.105}, "As": {"a": 0.112, "b": 0.109, "c": 0.111}}}, "ground_state": {"method": "r²SCAN+rVV10", "program": "dft", "energy_above_hull_meV_per_atom": 15, "magnetic_order": "none"}, "notes_on_the_results": {"notes": ["The optical frequencies at Γ are without the shift of the longitudinal modes, which takes none above the highest.", "The zone's boundary is listed only where a wave doubles the cell. The softest mode there has 46% of its kinetic energy on As, 35% on Cd and 19% on Sn, and moves the atoms mostly along b.", "The remaining notes are on the crystal's structure and ground state.", "In r²SCAN+rVV10, a gap as narrow as this crystal's is often half the real one, or less."]}, "run_times": {"this_property": ["r²SCAN+rVV10 single point, 105 runs: from 64 s (28 atoms, 96 k-points) to 12 min (56 atoms, 48 k-points) on 16 vCPUs, summing to 8.4 h.", "r²SCAN DFPT permittivity and Born charges with their ground state (28 atoms, 75 k-points, further k-points of its own for the field's response): 12 min on 16 vCPUs (Intel Xeon).", "phonopy, phonon spectrum and thermal properties from given force constants (28 atoms): 5 s on 4 vCPUs (AMD EPYC).", "phonopy, phonon density of states from given force constants (28 atoms): 2 s on 4 vCPUs (AMD EPYC).", "phonopy, phonon dispersion from given force constants (28 atoms): 1 s on 4 vCPUs (AMD EPYC).", "Together these used 138 vCPU-hours."]}}